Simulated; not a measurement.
{"series": "Reactions of RuCl2(CO)3 in the gas: exchange at Ru–Cl", "what_changes": "the other molecule", "about": "These values are gathered from the members' own records, and the series may have further members that aren't given here. A pair of members is compared in the methods that have both. The methods disagree on it if two put it in opposite orders, each by more than any stated margin, and it's otherwise too close to tell if one is within that margin. Signs are counted likewise. A percentage is null where the mean size is within the margin. Agreement between methods doesn't show that they're right.", "quantities": [{"quantity": "the reaction's enthalpy at 298 K, in kJ/mol", "methods_and_checks": ["Single points in def2-TZVPD in PySCF, on ωB97X-D3(BJ) structures (or in a few cases ωB97X-V's) that the learned potential OrbMol-v2 proposed, with harmonic thermal terms. Each is one reaction of free molecules in the gas, which was listed by rule, and the pair may react faster in another way. Against measurements on small molecules, ωB97M-V missed three of our five marks. Its reaction enthalpies are off by 7 kJ/mol on average (8%) in 27 cases with no transition metal, which passed, and by 20 (24%) in 14 with one, which missed. Its 16 rates of abstraction are off threefold on average, which passed. Its 12 other rates are off twentyfold, and their changes between like cases by 106%, which missed. The worst are its only two of transition metals: Ti(NMe2)4 with NH3 is ten million times too slow, for no known reason, and Fe(CO)4 with H2, which changes spin, 20,000 times too fast. Its 20 activation energies are off by 7 kJ/mol (42%), which missed. In that order CCSD(T), which lacks that Ti case, is off by 6%, 16%, elevenfold, eightfold and 21%. Four more cases have no calculated rate. Nearly all the rates are of silanes and germanes, and none is of Mo, W, Ru, Rh or Ir, nor of an exchange between centres, a silylation, an addition to an oxo or a transfer of O."], "members": [{"member": "RuCl2(CO)3 + Al(CH3)3 → Ru(CH3)Cl(CO)3 + Al(CH3)2Cl", "note": "Its own record has doubts.", "ωB97M-V": -89.2, "PW6B95-D3(BJ)": -87.7, "PBE0-D3(BJ)": -83.9, "r²SCAN-D4": -80.2}, {"member": "RuCl2(CO)3 + AlH3 → RuHCl(CO)3 + AlH2Cl", "note": "Its own record has doubts.", "ωB97M-V": -153.7, "PW6B95-D3(BJ)": -147.3, "PBE0-D3(BJ)": -145.9, "r²SCAN-D4": -141.5}, {"member": "RuCl2(CO)3 + BH3 → RuHCl(CO)3 + BH2Cl", "note": "Its own record has doubts.", "ωB97M-V": -89.5, "PW6B95-D3(BJ)": -85.6, "PBE0-D3(BJ)": -85.7, "r²SCAN-D4": -77.5}, {"member": "RuCl2(CO)3 + CH3OH → Ru(CH3O)Cl(CO)3 + HCl", "note": "Its own record has doubts.", "ωB97M-V": 56.9, "PW6B95-D3(BJ)": 55.3, "PBE0-D3(BJ)": 56.1, "r²SCAN-D4": 41.3}, {"member": "RuCl2(CO)3 + HCOOH → Ru(HCOO)Cl(CO)3 + HCl", "note": "Its own record has doubts.", "ωB97M-V": -47.8, "PW6B95-D3(BJ)": -37.6, "PBE0-D3(BJ)": -30.6, "r²SCAN-D4": -43.9}, {"member": "RuCl2(CO)3 + HI → RuClI(CO)3 + HCl", "note": "Its own record has doubts.", "ωB97M-V": -31.0, "PW6B95-D3(BJ)": -36.1, "PBE0-D3(BJ)": -37.1, "r²SCAN-D4": -30.4}, {"member": "RuCl2(CO)3 + N2H4 → Ru(NH2NH)Cl(CO)3 + HCl", "note": "Its own record has doubts.", "ωB97M-V": -45.5, "PW6B95-D3(BJ)": -41.4, "PBE0-D3(BJ)": -40.1, "r²SCAN-D4": -49.5}, {"member": "RuCl2(CO)3 + Si2H6 → Ru(SiH3)Cl(CO)3 + SiH3Cl", "note": "Its own record has doubts.", "ωB97M-V": -128.1, "PW6B95-D3(BJ)": -121.2, "PBE0-D3(BJ)": -115.2, "r²SCAN-D4": -108.7}, {"member": "RuCl2(CO)3 + Si2H6 → RuHCl(CO)3 + SiH3SiH2Cl", "note": "Its own record has doubts.", "ωB97M-V": -76.4, "PW6B95-D3(BJ)": -69.2, "PBE0-D3(BJ)": -68.5, "r²SCAN-D4": -60.0}, {"member": "RuCl2(CO)3 + SiH3N(CH3)2 → Ru(N(CH3)2)Cl(CO)3 + SiH3Cl", "note": "Its own record has doubts.", "ωB97M-V": 5.3, "PW6B95-D3(BJ)": -2.0, "PBE0-D3(BJ)": -5.4, "r²SCAN-D4": -14.9}, {"member": "RuCl2(CO)3 + SiH4 → Ru(SiH3)Cl(CO)3 + HCl", "ωB97M-V": -35.3, "PW6B95-D3(BJ)": -34.3, "PBE0-D3(BJ)": -37.4, "r²SCAN-D4": -23.2}, {"member": "RuCl2(CO)3 + Zn(C2H5)2 → Ru(C2H5)Cl(CO)3 + Zn(C2H5)Cl", "ωB97M-V": -116.0, "PW6B95-D3(BJ)": -110.3, "PBE0-D3(BJ)": -107.3, "r²SCAN-D4": -104.9}], "agreement": {"margin": 4.0, "all methods": {"on_each_member's_sign": {"agree": 11, "disagree": 1}, "on_each_pair's_order": {"agree": 58, "disagree": 3, "too_close_to_tell": 5}}, "PW6B95-D3(BJ) against ωB97M-V": {"on_each_member's_sign": {"agree": 11, "disagree": 0, "too_close_to_tell": 1}, "on_each_pair's_order": {"agree": 61, "disagree": 0, "too_close_to_tell": 5}, "mean_difference": 2.74, "mean_absolute_difference_as_percent_of_the_mean_size": 7.0, "mean_absolute_difference_in_changes_between_members_as_percent_of_their_mean_size": 8.9}, "PBE0-D3(BJ) against ωB97M-V": {"on_each_member's_sign": {"agree": 11, "disagree": 1}, "on_each_pair's_order": {"agree": 59, "disagree": 2, "too_close_to_tell": 5}, "mean_difference": 4.11, "mean_absolute_difference_as_percent_of_the_mean_size": 10.1, "mean_absolute_difference_in_changes_between_members_as_percent_of_their_mean_size": 13.4}, "r²SCAN-D4 against ωB97M-V": {"on_each_member's_sign": {"agree": 11, "disagree": 1}, "on_each_pair's_order": {"agree": 62, "disagree": 1, "too_close_to_tell": 3}, "mean_difference": 4.74, "mean_absolute_difference_as_percent_of_the_mean_size": 15.6, "mean_absolute_difference_in_changes_between_members_as_percent_of_their_mean_size": 20.3}}}, {"quantity": "the enthalpy of the fastest path's highest saddle over the free reactants at 298 K, in kJ/mol", "methods_and_checks": ["Single points in def2-TZVPD in PySCF, on ωB97X-D3(BJ) structures (or in a few cases ωB97X-V's) that the learned potential OrbMol-v2 proposed, with harmonic thermal terms. Each is one reaction of free molecules in the gas, which was listed by rule, and the pair may react faster in another way. Against measurements on small molecules, ωB97M-V missed three of our five marks. Its reaction enthalpies are off by 7 kJ/mol on average (8%) in 27 cases with no transition metal, which passed, and by 20 (24%) in 14 with one, which missed. Its 16 rates of abstraction are off threefold on average, which passed. Its 12 other rates are off twentyfold, and their changes between like cases by 106%, which missed. The worst are its only two of transition metals: Ti(NMe2)4 with NH3 is ten million times too slow, for no known reason, and Fe(CO)4 with H2, which changes spin, 20,000 times too fast. Its 20 activation energies are off by 7 kJ/mol (42%), which missed. In that order CCSD(T), which lacks that Ti case, is off by 6%, 16%, elevenfold, eightfold and 21%. Four more cases have no calculated rate. Nearly all the rates are of silanes and germanes, and none is of Mo, W, Ru, Rh or Ir, nor of an exchange between centres, a silylation, an addition to an oxo or a transfer of O."], "members": [{"member": "RuCl2(CO)3 + Al(CH3)3 → Ru(CH3)Cl(CO)3 + Al(CH3)2Cl", "note": "Its own record has doubts.", "ωB97M-V": -93.3, "PW6B95-D3(BJ)": -90.2, "PBE0-D3(BJ)": -87.2, "r²SCAN-D4": -81.2}, {"member": "RuCl2(CO)3 + AlH3 → RuHCl(CO)3 + AlH2Cl", "note": "Its own record has doubts.", "ωB97M-V": -245.1, "PW6B95-D3(BJ)": -238.5, "PBE0-D3(BJ)": -235.3, "r²SCAN-D4": -227.0}, {"member": "RuCl2(CO)3 + BH3 → RuHCl(CO)3 + BH2Cl", "note": "Its own record has doubts.", "ωB97M-V": -110.6, "PW6B95-D3(BJ)": -99.9, "PBE0-D3(BJ)": -101.8, "r²SCAN-D4": -94.6}, {"member": "RuCl2(CO)3 + CH3OH → Ru(CH3O)Cl(CO)3 + HCl", "note": "Its own record has doubts.", "ωB97M-V": 16.5, "PW6B95-D3(BJ)": 26.4, "PBE0-D3(BJ)": 28.8, "r²SCAN-D4": 14.0}, {"member": "RuCl2(CO)3 + HCOOH → Ru(HCOO)Cl(CO)3 + HCl", "note": "Its own record has doubts.", "ωB97M-V": -42.6, "PW6B95-D3(BJ)": -30.1, "PBE0-D3(BJ)": -31.4, "r²SCAN-D4": -41.6}, {"member": "RuCl2(CO)3 + HI → RuClI(CO)3 + HCl", "note": "Its own record has doubts.", "ωB97M-V": -71.7, "PW6B95-D3(BJ)": -69.2, "PBE0-D3(BJ)": -72.8, "r²SCAN-D4": -67.4}, {"member": "RuCl2(CO)3 + N2H4 → Ru(NH2NH)Cl(CO)3 + HCl", "note": "Its own record has doubts.", "ωB97M-V": -34.3, "PW6B95-D3(BJ)": -30.5, "PBE0-D3(BJ)": -35.5, "r²SCAN-D4": -43.3}, {"member": "RuCl2(CO)3 + Si2H6 → Ru(SiH3)Cl(CO)3 + SiH3Cl", "note": "Its own record has doubts.", "ωB97M-V": -36.4, "PW6B95-D3(BJ)": -27.1, "PBE0-D3(BJ)": -21.3, "r²SCAN-D4": -5.7}, {"member": "RuCl2(CO)3 + Si2H6 → RuHCl(CO)3 + SiH3SiH2Cl", "note": "Its own record has doubts.", "ωB97M-V": -62.2, "PW6B95-D3(BJ)": -54.7, "PBE0-D3(BJ)": -51.8, "r²SCAN-D4": -36.8}, {"member": "RuCl2(CO)3 + SiH4 → Ru(SiH3)Cl(CO)3 + HCl", "ωB97M-V": -1.5, "PW6B95-D3(BJ)": 5.6, "PBE0-D3(BJ)": -6.6, "r²SCAN-D4": 2.6}], "agreement": {"margin": 4.0, "all methods": {"on_each_member's_sign": {"agree": 9, "disagree": 1}, "on_each_pair's_order": {"agree": 40, "disagree": 3, "too_close_to_tell": 2}}, "PW6B95-D3(BJ) against ωB97M-V": {"on_each_member's_sign": {"agree": 9, "disagree": 0, "too_close_to_tell": 1}, "on_each_pair's_order": {"agree": 42, "disagree": 0, "too_close_to_tell": 3}, "mean_difference": 7.3, "mean_absolute_difference_as_percent_of_the_mean_size": 10.2, "mean_absolute_difference_in_changes_between_members_as_percent_of_their_mean_size": 5.1}, "PBE0-D3(BJ) against ωB97M-V": {"on_each_member's_sign": {"agree": 9, "disagree": 0, "too_close_to_tell": 1}, "on_each_pair's_order": {"agree": 43, "disagree": 1, "too_close_to_tell": 1}, "mean_difference": 6.63, "mean_absolute_difference_as_percent_of_the_mean_size": 11.4, "mean_absolute_difference_in_changes_between_members_as_percent_of_their_mean_size": 9.9}, "r²SCAN-D4 against ωB97M-V": {"on_each_member's_sign": {"agree": 9, "disagree": 0, "too_close_to_tell": 1}, "on_each_pair's_order": {"agree": 41, "disagree": 2, "too_close_to_tell": 2}, "mean_difference": 10.0, "mean_absolute_difference_as_percent_of_the_mean_size": 17.3, "mean_absolute_difference_in_changes_between_members_as_percent_of_their_mean_size": 19.3}}}]}